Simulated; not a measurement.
{"material": "Pnma Sb₂S₃(100) on Fm-3m CaF₂(110)", "family": "junctions of semiconductors and insulators", "design": {"substrate": "CaF2", "film": "Sb2S3", "fit": 1}, "method": "One abrupt interface between two stoichiometric slabs in vacuum, at 0 K, with the film strained to the substrate. Indices are on the axes of each space group's standard setting. Each crystal was relaxed beforehand in r²SCAN+rVV10 in VASP. The learned potential PET-MAD ranked its faces and endings, and with D3 chose the arrangement, and but for magnetic metals and some other magnets set the film's thinning and inner displacements and each slab's far face, which DFT holds as they are. r²SCAN+rVV10 in our DFT code (PAW, 480 eV, dipole correction) relaxed up to 6 Å on each side of the interface, and the same atoms of each slab alone, for up to three pairs of endings. The values are those of the pair with the highest work of separation less the cost of its two cuts, which is the potential's less what the bare slabs gain in DFT. Band edges are those of the unstrained bulk crystals in HSE06, plus any spin–orbit shift from r²SCAN in VASP, lined up by the atoms' potentials in each slab's middle, and followed to the interface along any field there.", "check_against_measurements": {"summary": "The valence offsets were compared with published measurements on 103 pairs, whatever face was measured, and the conduction offsets on 40, many of them derived from measured gaps. They were 0.91 and 0.93 eV off (root mean square). Half of the valence offsets were within 0.38 eV, but 19 missed by over 1 eV, and the worst by 3.9 eV. Sorted afterwards, those with a face that is said to be made neutral by a partly filled plane, or with a warning of a field, did no better than predicting no change, and those with a gap of over 6 eV were about 1.2 eV off. The work and the dipole are unchecked. About a fifth of the library was added after this comparison: most of its magnets, ordered alloys and semimetals, every crystal of over 24 atoms, and those with Pr, Nd or a noble gas.", "properties": {"valence offset": {"bar": "missed, with a mean error in a change of 0.92 eV, against a bar of 0.35 and 1.76 for predicting no change", "least_change_taken_as_resolved": "0.95 eV"}, "conduction offset": {"bar": "missed, with a mean error in a change of 0.70 eV, against a bar of 0.35 and 1.42 for predicting no change", "least_change_taken_as_resolved": "0.95 eV"}}}, "known_limit": "Our DFT code often warns that a k-mesh, which is shifted off Γ, lacks the crystal's symmetry. For 107 bulk crystals with that warning, the HSE06 gaps were within 0.1 eV of VASP's. Its effect on the slabs is untested.", "warnings": ["Nothing tests how far the two crystals would react in time, or whether this interface could be grown. Other faces, endings or oxygen contents can give very different values."], "substrate": {"formula": "CaF2", "space_group": "Fm-3m", "lattice_lengths_A": [5.427, 5.427, 5.427], "face": "(110)", "cells_in_the_ending": 1, "outer_planes_before_relaxing": "CaF₂, CaF₂ at 1.9 Å", "on_the_relaxed_bare_face": "each element's outermost atom lies at a depth of 0.0 Å for F and 0.2 Å for Ca", "hse06_gap_eV": 9.49, "r2scan_rvv10_gap_without_spin_orbit_coupling_eV": 7.94, "spin_orbit_coupling_included": false, "bare_ionisation_energy_eV": 8.78, "bare_electron_affinity_eV": -0.71}, "film": {"formula": "Sb2S3", "space_group": "Pnma", "lattice_lengths_A": [11.443, 3.839, 11.22], "face": "(100)", "cells_in_the_ending": 1, "outer_planes_before_relaxing": "S, SbS at 0.8 Å, SbS at 1.9 Å, SbS at 2.8 Å", "on_the_relaxed_bare_face": "each element's outermost atom lies at a depth of 0.0 Å for S and 0.7 Å for Sb", "note": "The lattice lengths are the unstrained crystal's, and the bare levels the strained film's.", "hse06_gap_eV": 1.78, "r2scan_rvv10_gap_without_spin_orbit_coupling_eV": 1.47, "spin_orbit_coupling_included": true, "bare_ionisation_energy_eV": 5.76, "bare_electron_affinity_eV": 3.98}, "fit": "1 cell of Sb₂S₃(100) on 2 of CaF₂(110), with [010] along [1-10], in 41.6 Å² and 100 atoms; the film is strained by +0.0% and −3.3% in the plane and +1.4% along its normal", "values": {"valence_offset_eV": 3.65, "conduction_offset_eV": -4.06, "work_of_separation_J_per_m2": 0.28, "shortest_distance_across_A": 2.82, "interface_dipole_eV": 0.63, "alignment": "straddling (type I), with the lower conduction edge in Sb₂S₃ and the higher valence edge in Sb₂S₃"}, "standard_errors": {}, "definitions": {"valence_offset_eV": "The film's valence edge less the substrate's.", "conduction_offset_eV": "The film's conduction edge less the substrate's.", "work_of_separation_J_per_m2": "The energy to part the interface into two relaxed slabs, with the film still strained.", "shortest_distance_across_A": "The shortest distance between an atom of the substrate and one of the film.", "interface_dipole_eV": "How far joining raises the film's levels against the substrate's, from where a common vacuum level puts them."}, "search": ["the learned potential PET-MAD, with D3's dispersion, relaxed 32 placings, and has a work of separation of 0.34 J/m² for this one", "CaF₂ ends, before relaxing and in one cell of its face, in CaF₂, CaF₂ at 1.9 Å", "Sb₂S₃ ends, before relaxing and in one cell of its face, in S, SbS at 0.8 Å, SbS at 1.9 Å, SbS at 2.8 Å"], "other_endings": [], "bonding": "shortest distance across 2.82 Å (S–Ca, the film's atom first); contacts within 1.17 times their covalent radii and 0.7 Å of both atoms' shortest: S–Ca 2.4 per nm² at 2.82 Å", "structure": {"cell_A": [[3.837, 0.0, 0.0], [0.0, 10.854, 0.0], [0.0, 0.0, 56.0]], "symbols": "Ca F F Ca F F Ca F F Ca F F Ca F F Ca F F Ca F F Ca F F Ca F F Ca F F Ca F F Ca F F Ca F F Ca F F Ca F F Ca F F Ca F F Ca F F Ca F F Ca F F S Sb S S Sb Sb S S Sb S S Sb S S Sb Sb S S Sb S S Sb S S Sb Sb S S Sb S S Sb S S Sb Sb S S Sb S", "substrate_atoms": 60, "positions_from_the_learned_potential_A": [[1.92, 2.71, 7.24], [0.0, 4.0, 7.06], [0.0, 1.43, 7.05], [0.0, 10.85, 8.91], [1.92, 1.35, 9.01], [1.92, 4.08, 9.01], [1.92, 2.71, 10.93], [0.0, 4.07, 10.9], [0.0, 1.35, 10.9], [0.0, 0.0, 12.83], [1.92, 1.36, 12.83], [1.92, 4.07, 12.83], [1.92, 2.71, 14.74], [0.0, 4.07, 14.74], [0.0, 1.36, 14.74], [0.0, 0.0, 16.66], [1.92, 1.36, 16.66], [1.92, 4.07, 16.66], [1.92, 2.71, 18.58], [0.0, 4.07, 18.58], [0.0, 1.36, 18.58], [0.0, 10.85, 20.48], [1.92, 1.35, 20.51], [1.92, 4.08, 20.49], [1.92, 2.69, 22.45], [0.0, 4.03, 22.32], [0.0, 1.34, 22.41], [0.0, 0.04, 24.24], [1.92, 1.3, 24.37], [1.92, 4.14, 24.23], [1.92, 8.14, 7.24], [0.0, 9.43, 7.06], [0.0, 6.85, 7.05], [0.0, 5.43, 8.91], [1.92, 6.78, 9.01], [1.92, 9.5, 9.01], [1.92, 8.14, 10.93], [0.0, 9.5, 10.9], [0.0, 6.78, 10.9], [0.0, 5.43, 12.83], [1.92, 6.78, 12.83], [1.92, 9.5, 12.83], [1.92, 8.14, 14.74], [0.0, 9.5, 14.74], [0.0, 6.78, 14.74], [0.0, 5.43, 16.66], [1.92, 6.78, 16.66], [1.92, 9.5, 16.66], [1.92, 8.14, 18.58], [0.0, 9.5, 18.58], [0.0, 6.78, 18.58], [3.84, 5.43, 20.46], [1.92, 6.8, 20.54], [1.92, 9.49, 20.55], [1.92, 8.16, 22.54], [3.84, 9.5, 22.48], [0.0, 6.81, 22.42], [0.0, 5.36, 24.12], [1.92, 6.77, 24.46], [1.92, 9.56, 24.51], [1.94, 0.38, 48.95], [0.02, 1.99, 48.23], [0.02, 8.41, 48.15], [1.94, 3.83, 47.01], [1.94, 9.51, 46.94], [0.02, 5.9, 46.19], [0.02, 1.08, 45.96], [1.94, 7.25, 45.12], [1.94, 2.76, 44.79], [0.02, 4.51, 44.1], [1.94, 9.93, 43.11], [0.02, 8.22, 42.44], [0.01, 1.77, 42.17], [1.94, 6.46, 41.27], [1.93, 0.54, 41.02], [0.03, 4.29, 40.42], [0.02, 9.21, 40.17], [1.94, 3.05, 39.28], [1.94, 7.46, 39.0], [0.02, 5.75, 38.33], [1.94, 0.34, 37.29], [0.03, 2.05, 36.65], [0.03, 8.49, 36.36], [1.94, 3.8, 35.45], [1.95, 9.71, 35.21], [0.02, 5.97, 34.62], [0.03, 1.06, 34.38], [1.94, 7.22, 33.48], [1.95, 2.8, 33.19], [0.03, 4.51, 32.53], [1.93, 9.91, 31.51], [0.02, 8.14, 30.75], [0.01, 1.77, 30.57], [1.94, 6.61, 29.57], [1.93, 0.39, 29.43], [0.02, 3.94, 29.01], [0.01, 9.33, 28.56], [1.94, 3.02, 27.65], [1.93, 7.39, 27.18], [0.01, 5.75, 26.89]], "relaxed_positions_A": [[1.92, 2.71, 7.24], [0.0, 4.0, 7.06], [0.0, 1.43, 7.05], [0.0, 10.85, 8.91], [1.92, 1.35, 9.01], [1.92, 4.08, 9.01], [1.92, 2.71, 10.93], [0.0, 4.07, 10.9], [0.0, 1.35, 10.9], [0.0, 0.0, 12.83], [1.92, 1.36, 12.83], [1.92, 4.07, 12.83], [1.92, 2.71, 14.74], [0.0, 4.07, 14.74], [0.0, 1.36, 14.74], [0.0, 0.0, 16.66], [1.92, 1.36, 16.66], [1.92, 4.07, 16.66], [1.92, 2.71, 18.58], [0.0, 4.07, 18.58], [0.0, 1.36, 18.58], [0.0, 10.84, 20.47], [1.92, 1.34, 20.49], [1.92, 4.07, 20.48], [1.92, 2.69, 22.44], [0.0, 4.02, 22.32], [0.0, 1.34, 22.39], [0.0, 0.02, 24.2], [1.92, 1.29, 24.32], [1.92, 4.13, 24.21], [1.92, 8.14, 7.24], [0.0, 9.43, 7.06], [0.0, 6.85, 7.05], [0.0, 5.43, 8.91], [1.92, 6.78, 9.01], [1.92, 9.5, 9.01], [1.92, 8.14, 10.93], [0.0, 9.5, 10.9], [0.0, 6.78, 10.9], [0.0, 5.43, 12.83], [1.92, 6.78, 12.83], [1.92, 9.5, 12.83], [1.92, 8.14, 14.74], [0.0, 9.5, 14.74], [0.0, 6.78, 14.74], [0.0, 5.43, 16.66], [1.92, 6.78, 16.66], [1.92, 9.5, 16.66], [1.92, 8.14, 18.58], [0.0, 9.5, 18.58], [0.0, 6.78, 18.58], [3.84, 5.43, 20.46], [1.92, 6.79, 20.52], [1.92, 9.49, 20.53], [1.92, 8.14, 22.51], [3.84, 9.49, 22.44], [0.0, 6.79, 22.39], [0.0, 5.37, 24.12], [1.92, 6.75, 24.4], [1.92, 9.55, 24.44], [1.93, 0.43, 49.01], [0.01, 2.04, 48.3], [0.01, 8.45, 48.21], [1.93, 3.88, 47.08], [1.93, 9.56, 47.01], [0.01, 5.95, 46.25], [0.02, 1.12, 46.03], [1.93, 7.3, 45.19], [1.93, 2.81, 44.86], [0.01, 4.56, 44.16], [1.93, 9.98, 43.17], [0.01, 8.27, 42.51], [0.01, 1.82, 42.23], [1.93, 6.51, 41.33], [1.93, 0.59, 41.09], [0.02, 4.33, 40.48], [0.01, 9.26, 40.24], [1.94, 3.1, 39.34], [1.93, 7.51, 39.06], [0.01, 5.8, 38.4], [1.93, 0.39, 37.35], [0.02, 2.1, 36.72], [0.02, 8.54, 36.42], [1.93, 3.85, 35.52], [1.94, 9.76, 35.27], [0.01, 6.02, 34.68], [0.02, 1.11, 34.44], [1.93, 7.27, 33.54], [1.94, 2.85, 33.25], [0.02, 4.56, 32.6], [1.93, 9.96, 31.59], [0.01, 8.18, 30.86], [0.01, 1.83, 30.62], [1.93, 6.6, 29.67], [1.93, 0.47, 29.52], [0.02, 4.05, 28.96], [0.01, 9.31, 28.65], [1.93, 3.04, 27.66], [1.93, 7.46, 27.33], [0.01, 5.8, 26.91]], "largest_force_eV_per_A": 0.072}, "run_times": ["structure search with the learned potential PET-MAD and D3 (100 atoms): 183 s on 16 vCPUs (Intel Xeon).", "r²SCAN+rVV10 potentials and edges of a bulk crystal in our DFT code, 2 runs (3 to 20 atoms): 6 to 9 s each on 16 vCPUs (AMD EPYC, Intel Xeon).", "HSE06 band edges of a bulk crystal in our DFT code, 2 runs (3 to 20 atoms): 5 to 18 s each on 16 vCPUs (AMD EPYC, Intel Xeon).", "r²SCAN+rVV10 relaxation of a slab in our DFT code, 3 runs (40 to 100 atoms): 75 to 336 s each on 16 vCPUs (AMD EPYC).", "r²SCAN+rVV10 single point of a slab in our DFT code, 3 runs (40 to 100 atoms): 23 to 86 s each on 16 vCPUs (AMD EPYC, Intel Xeon)."]}